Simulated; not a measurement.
{"series": "Competing phases: perovskite BaTiO₃ with 4 M for Ba and 4 Nb for Ti in 8 formula units, with its cations in a quasi-random order, stress-free", "what_changes": "M", "about": "These values are gathered from the members' own records, and the series may have further members that aren't given here. A pair of members is compared in the methods that have both. The methods disagree on it if two put it in opposite orders, each by more than any stated margin, and it's otherwise too close to tell if one is within that margin. Signs are counted likewise. A percentage is null where the mean size is within the margin. Agreement between methods doesn't show that they're right.", "quantities": [{"quantity": "its energy over the compounds into which it could split, in meV per formula unit", "methods_and_checks": ["DFT in VASP at 0 K, in small ordered cells, from structures that the learned potential PET-MAD proposed. Each functional has its own relaxations, but for HSE06, which is on the r²SCAN+rVV10 structures. For such cells it has no check against measurements. A doped cell is one arrangement in one shape of cell, either of which can decide the sign of a change."], "members": [{"member": "K", "note": "As the cell repeats, its added K and Nb atoms form an endless network of sites under 4 Å apart.", "r²SCAN+rVV10": 59.8, "PBEsol": 46.9, "LDA": 53.6, "HSE06": 52.4}, {"member": "Na", "note": "As the cell repeats, its added Na and Nb atoms form an endless network of sites under 4 Å apart.", "r²SCAN+rVV10": 144.2, "PBEsol": 88.8, "LDA": 118.0, "HSE06": 95.9}], "agreement": {"margin": 1.5, "all methods": {"on_each_member's_sign": {"agree": 2, "disagree": 0}, "on_each_pair's_order": {"agree": 1, "disagree": 0}}, "PBEsol against r²SCAN+rVV10": {"on_each_member's_sign": {"agree": 2, "disagree": 0}, "on_each_pair's_order": {"agree": 1, "disagree": 0}, "mean_difference": -34.1, "mean_absolute_difference_as_percent_of_the_mean_size": 33.5, "mean_absolute_difference_in_changes_between_members_as_percent_of_their_mean_size": 50.4}, "LDA against r²SCAN+rVV10": {"on_each_member's_sign": {"agree": 2, "disagree": 0}, "on_each_pair's_order": {"agree": 1, "disagree": 0}, "mean_difference": -16.2, "mean_absolute_difference_as_percent_of_the_mean_size": 15.9, "mean_absolute_difference_in_changes_between_members_as_percent_of_their_mean_size": 23.7}, "HSE06 against r²SCAN+rVV10": {"on_each_member's_sign": {"agree": 2, "disagree": 0}, "on_each_pair's_order": {"agree": 1, "disagree": 0}, "mean_difference": -27.8, "mean_absolute_difference_as_percent_of_the_mean_size": 27.3, "mean_absolute_difference_in_changes_between_members_as_percent_of_their_mean_size": 48.5}}}]}